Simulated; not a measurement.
{"film": "amorphous In–Zn oxide (In:Zn = 1:5)", "defect": "an added N₂ molecule", "series": "N₂ molecules in amorphous In–Zn oxide (In:Zn = 1:5), from site to site", "method": "Plane-wave PAW DFT in our DFT code, at the one k-point (¼, ¼, ¼) and at the film's own fixed lattice. r²SCAN found the structures, with the middle of a smooth cutoff at 330 eV in the searches and then at 540 eV. HSE06, DD-PBE0 and HISS are single points at those structures, at 510 eV. DD-PBE0 has 1/ε∞ = 0.253 of exact exchange, by the film's calculated ε∞, and HISS is a double range-separated hybrid. An even number of electrons was relaxed without spin, and then tested for a lower magnetic state in r²SCAN, but not in the hybrids. \"HSE06, relaxed\" is no single point, but has each structure converged again in HSE06. At each charge DFT relaxed starting structures about the site. Where a first round of those gave a form of the wanted sort, with an even number of electrons, a learned potential proposed more. The lowest form of that sort was taken, which needn't be the lowest in the cell. Where hops were searched, it then settled, step by step, into any lower minimum that it reaches with its charge kept, either over less than 0.2 eV or, if that minimum is no hop away, by a way no higher than its lowest hop. The film wasn't annealed about it. Only whole, neutral N₂ was searched. The first starts lay within about 3.5 Å of the chosen O, and were followed wherever they relaxed to. No dispersion correction was added, which would lower a molecule's energy in the film. Its turning and rattling are treated as harmonic vibrations, which is crude in a wide void. A hop moves the defect by over 1.5 Å, or changes which anions are bonded to each other. It keeps its charge all the way, and in r²SCAN has a barrier back of at least 0.15 eV. Ways on which the charge leaves for a band weren't aimed at, and don't count. A hop may only cross the void that it's in, and leaving that can take several times as much, so the lowest doesn't show how mobile it is. It starts beside its cell's widest void, so the barriers to leaving that are probably higher than those between narrower places. A hop's barrier is r²SCAN's highest saddle over the start, with no zero-point energy or correction for images. Where it has several, those within 0.1 eV of that one were tested too, and some lower ones, as where its prefactor is large. Its rate adds the waiting time over any of them that lengthens the wait by a quarter or more in some method. An untested one may still be the slowest. A rate is along that one way, and counts no time in any minimum but the start. A hop's end may fall further. A single hop may be undone, so these aren't the activation energies of diffusion. Climbing-image nudged elastic bands (NEBs) ran towards the likeliest neighbouring minima. A saddle was sought at each hump, and any that converged was relaxed down both sides, until saddles, or NEBs with no hump, joined the two ends, or a few rounds had run. The lowest hops found are given, with each sort of end in turn. Rates are from harmonic transition-state theory with quantum modes and no thermal expansion, times Skodje and Truhlar's tunnelling factor for a parabolic barrier. A prefactor is one saddle's rate divided by exp(−barrier/kT), so it includes the zero-point energy, which the barrier leaves out. Every method's rate has r²SCAN's prefactor, in which any other mode within 15 cm⁻¹ of zero counts as 15. The modes are the whole cell's, at the lower cutoff. Structures and charges are r²SCAN's. A way that was still unjoined after a few rounds of NEBs was dropped, unless those put it under every joined hop, in which case more were run. In, Ga and Zn count as bonded to O, F or N within 2.65, 2.35 and 2.5 Å, and to Cl within 0.35 more. Two anions are bonded within 2.1 Å, or 2.3 with Cl. A metal's count of O leaves out an added O₂. Its bond to O is broken or made if it passes that length by 0.15 Å on both sides.", "film's_making": "The film is modelled by 6 cubic, periodic and stoichiometric cells of 150 atoms, with no surface and no hydrogen of their own. A learned potential cooled each from a melt, at 30 K/ps from 1,900 to 700 K, at no pressure. Most compositions were cooled more slowly, but those like this one then tend to crystallise. 2 more of this film's cells were dropped for beginning to crystallise. r²SCAN relaxed the cells to zero pressure, though a cube keeps a shear stress of about 1 GPa, and aged them: it put a vacancy (neutral, and +2) or a proton at each O, or a hydride beside each metal atom, relaxed, undid that and relaxed again, and kept any form that was over 0.04 eV lower with no O–O or metal–metal bond. A wider search can still find lower ones. A sputtered or ALD film isn't made so, and its structure may differ.", "known_errors": "At 14 sites of seven such defects in two compositions, r²SCAN's search was repeated with about twice the starts and paths. Two, of F and Cl in an O's place, found lower starts and hadn't ended. Of the others' 14 lowest barriers, eight stayed within 0.05 eV, and six fell, by 3 to 23%, so a lower hop is often missed. Converged again in cells four times as large, in r²SCAN at the lower cutoff, 13 barriers moved by 0.06 eV (root mean square; 4% of their mean), and one of them by about 20%. Another, which moves 26 atoms, didn't converge there. At the same structures, 94 r²SCAN barriers, none of them O₂'s, differed in VASP by 0.05 eV (root mean square; 4% of their mean), and the oxide ion's by 9%. Against the RPA at the same structures, 131 barriers of F, Cl, N₂ and the oxide ion differed by 8% in r²SCAN, 4% in HSE06, 5% in DD-PBE0 and 14% in HISS (root mean squares, over their mean of 1.3 eV). These defects' prefactors weren't tested, and nor was the harmonic approximation.", "lab_check": "We know of no measured barrier or rate that is surely this defect's, so these values are unchecked.", "cell": {"atoms": "In12 Zn60 O78", "side_Å": 12.29, "film's_density_g/cm³": 5.92}, "site": "cell 4, site 77, an O that was chosen beside its cell's widest void", "charges": [{"charge": "0", "start": {"it_is": "an N₂ molecule", "bonds": ["N–N at 1.097 Å"], "its_anions": [{"atom": "N", "its_metals_(and_how_many_O_each_has)": "none", "Bader_charge_e": -0.02}, {"atom": "N", "its_metals_(and_how_many_O_each_has)": "none", "Bader_charge_e": -0.07}]}, "search": "24 relaxations at neighbouring places, 33 NEBs and 19 saddles, some of which may be the same", "hops": [{"hop": "N₂ moves to another place", "its_move_Å": 2.17, "saddles_on_the_way": 6, "film's_change": {"furthest_move": "N by 2.87 Å", "move_over_0.5_Å": "2 N, 8 O, 7 Zn and 1 In", "bonds_broken": "2 In–O and 10 Zn–O", "bonds_made": "1 In–O and 11 Zn–O"}, "saddle": {"its_unstable_mode_moves_most": "O", "bonds": ["N–N at 1.097 Å"], "its_anions": [{"atom": "N", "its_metals_(and_how_many_O_each_has)": "Zn at 2.33 Å (3 O)", "Bader_charge_e": -0.1}, {"atom": "N", "its_metals_(and_how_many_O_each_has)": "none", "Bader_charge_e": 0.0}], "moving_O's_metals": "Zn at 1.85 Å (4 O), Zn at 1.87 Å (5 O), Zn at 2.37 Å (5 O)", "atoms_within_3.5_Å_of_the_moving_O_xyz": "O 0.00 0.00 0.00; Zn 0.04 -1.46 1.13; Zn 0.18 1.41 -1.22; Zn 1.10 -1.61 -1.35; N 0.10 1.49 2.15; O 0.80 -0.15 -2.58; N 1.15 1.18 2.27; O 0.04 -2.91 -0.20; Zn -2.07 0.68 1.94; O -1.61 -1.14 2.29; Zn -2.83 0.43 -1.15; O -1.61 1.62 -2.14; O -2.16 -1.10 -2.10; Zn -1.58 -2.66 -1.21; O 2.88 -1.92 -0.26; O 1.25 -2.06 2.52", "imaginary_wavenumber_cm⁻¹": 166}, "end": {"it_is": "an N₂ molecule", "bonds": ["N–N at 1.097 Å"], "its_anions": [{"atom": "N", "its_metals_(and_how_many_O_each_has)": "Zn at 2.18 Å (3 O)", "Bader_charge_e": -0.14}, {"atom": "N", "its_metals_(and_how_many_O_each_has)": "none", "Bader_charge_e": 0.05}]}, "end_over_the_start_eV": {"r²SCAN": 0.31, "HSE06": 0.2, "DD-PBE0": 0.2, "HISS": 0.02, "HSE06, relaxed": 0.19}, "barrier_eV": {"r²SCAN": 1.15, "HSE06": 1.02, "DD-PBE0": 1.03, "HISS": 0.93, "HSE06, relaxed": 1.01}, "barrier's_range_across_methods": {"eV": 0.22, "percent_of_their_mean": 21}, "repeats": [{"method": "Exact exchange with RPA correlation in our DFT code, on r²SCAN's orbitals, with a screening cutoff of 200 eV and at the same k-point and structures. The program warns of so coarse a mesh, but in one InGaZnO₄ cell a 2×2×2 one moved a level and two barriers of vacancies or H by under 0.01 eV (about 1% of a barrier).", "barrier_eV": 1.07}], "zero-point_change_eV": 0.03, "rates": {"100 °C": {"prefactor_THz": 11.0, "log10_of_the_rate_per_second": {"r²SCAN": -2.5, "HSE06": -0.8, "DD-PBE0": -0.8, "HISS": 0.4, "HSE06, relaxed": -0.6}, "range_in_decades": 3.0}, "250 °C": {"prefactor_THz": 13.0, "log10_of_the_rate_per_second": {"r²SCAN": 2.0, "HSE06": 3.3, "DD-PBE0": 3.3, "HISS": 4.1, "HSE06, relaxed": 3.4}, "range_in_decades": 2.1}, "400 °C": {"prefactor_THz": 15.0, "log10_of_the_rate_per_second": {"r²SCAN": 4.5, "HSE06": 5.5, "DD-PBE0": 5.5, "HISS": 6.2, "HSE06, relaxed": 5.6}, "range_in_decades": 1.6}}, "notes": ["Much of the cell rearranges on the way, so its barrier and prefactor may depend strongly on the cell's size."]}], "barriers_of_the_other_hops_that_were_found,_in_r²SCAN_at_the_lower_cutoff_eV": [2.88], "notes": ["While its hops were searched, it settled 0.05 eV under the first search's lowest form, in r²SCAN, and they start from there."]}], "note_on_the_runs": "A run of rough relaxations has up to four, with the time of all and the steps of the longest.", "run_times": ["rough r²SCAN relaxations of a search, in our DFT code, 6 runs (152 atoms): 407 to 1,390 s each on 4 vCPUs (AMD EPYC, AMD EPYC 9755, Intel Xeon).", "rough r²SCAN bands, with their saddles and descents, in our DFT code, 33 runs (152 atoms): 147 to 3,632 s each on 4 vCPUs (AMD EPYC, AMD EPYC 9755, Intel Xeon).", "r²SCAN saddle search and single point, in our DFT code (152 atoms): 319 s on 8 vCPUs (Intel Xeon 6975P-C).", "single points in HSE06, DD-PBE0, HISS, with the search for lower states, in our DFT code, 2 runs (152 atoms): 35 to 45 s each on one H100.", "HSE06 saddle search and single point, in our DFT code (152 atoms): 48 s on one H100.", "r²SCAN relaxation and single point, in our DFT code (152 atoms): 191 s on 8 vCPUs (AMD EPYC 9755).", "HSE06 relaxation and single point, in our DFT code (152 atoms): 22 s on one H100.", "the whole cell's rough r²SCAN force constants, by finite differences, in our DFT code, 2 runs (152 atoms): 147 to 153 s each on one H100.", "single point with r²SCAN, then the RPA, in our DFT code, 2 runs (152 atoms): 69 to 70 s each on one H100."]}